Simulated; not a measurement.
{"material": "R-3m NaN₃(01-12) on P4₂/nmc HfO₂(001)", "family": "junctions of semiconductors and insulators", "design": {"substrate": "HfO2 P4_2/nmc", "film": "NaN3", "fit": 1}, "method": "One abrupt interface between two stoichiometric slabs in vacuum, at 0 K, with the film strained to the substrate. Indices are on the axes of each space group's standard setting. Each crystal was relaxed beforehand in r²SCAN+rVV10 in VASP. The learned potential PET-MAD ranked its faces and endings, and with D3 chose the arrangement, and but for magnetic metals and some other magnets set the film's thinning and inner displacements and each slab's far face, which DFT holds as they are. r²SCAN+rVV10 in our DFT code (PAW, 480 eV, dipole correction) relaxed up to 6 Å on each side of the interface, and the same atoms of each slab alone, for up to three pairs of endings. The values are those of the pair with the highest work of separation less the cost of its two cuts, which is the potential's less what the bare slabs gain in DFT. Band edges are those of the unstrained bulk crystals in HSE06, plus any spin–orbit shift from r²SCAN in VASP, lined up by the atoms' potentials in each slab's middle, and followed to the interface along any field there.", "check_against_measurements": {"summary": "The valence offsets were compared with published measurements on 103 pairs, whatever face was measured, and the conduction offsets on 40, many of them derived from measured gaps. They were 0.91 and 0.93 eV off (root mean square). Half of the valence offsets were within 0.38 eV, but 19 missed by over 1 eV, and the worst by 3.9 eV. Sorted afterwards, those with a face that is said to be made neutral by a partly filled plane, or with a warning of a field, did no better than predicting no change, and those with a gap of over 6 eV were about 1.2 eV off. The work and the dipole are unchecked. About a fifth of the library was added after this comparison: most of its magnets, ordered alloys and semimetals, every crystal of over 24 atoms, and those with Pr, Nd or a noble gas.", "properties": {"valence offset": {"bar": "missed, with a mean error in a change of 0.92 eV, against a bar of 0.35 and 1.76 for predicting no change", "least_change_taken_as_resolved": "0.95 eV"}, "conduction offset": {"bar": "missed, with a mean error in a change of 0.70 eV, against a bar of 0.35 and 1.42 for predicting no change", "least_change_taken_as_resolved": "0.95 eV"}}}, "known_limit": "Our DFT code often warns that a k-mesh, which is shifted off Γ, lacks the crystal's symmetry. For 107 bulk crystals with that warning, the HSE06 gaps were within 0.1 eV of VASP's. Its effect on the slabs is untested.", "warnings": ["Nothing tests how far the two crystals would react in time, or whether this interface could be grown. Other faces, endings or oxygen contents can give very different values."], "caution": "Some of these results are doubtful; see the notes after them.", "substrate": {"formula": "HfO2", "space_group": "P4_2/nmc", "lattice_lengths_A": [3.564, 3.564, 5.152], "face": "(001)", "cells_in_the_ending": 1, "outer_planes_before_relaxing": "O, Hf at 1.0 Å, O at 2.1 Å, O at 2.6 Å", "on_the_relaxed_bare_face": "each element's outermost atom lies at a depth of 0.0 Å for O and 0.9 Å for Hf", "hse06_gap_eV": 6.3, "r2scan_rvv10_gap_without_spin_orbit_coupling_eV": 5.16, "spin_orbit_coupling_included": true, "bare_ionisation_energy_eV": 9.05, "bare_electron_affinity_eV": 2.74}, "film": {"formula": "NaN3", "space_group": "R-3m", "lattice_lengths_A": [3.551, 3.551, 15.253], "face": "(01-12)", "cells_in_the_ending": 1, "outer_planes_before_relaxing": "N, NaN at 0.4 Å, N at 0.9 Å, N at 2.9 Å", "on_the_relaxed_bare_face": "each element's outermost atom lies at a depth of 0.0 Å for N and 0.5 Å for Na", "note": "The lattice lengths are the unstrained crystal's, and the bare levels the strained film's.", "hse06_gap_eV": 5.24, "r2scan_rvv10_gap_without_spin_orbit_coupling_eV": 4.34, "spin_orbit_coupling_included": false, "bare_ionisation_energy_eV": 6.08, "bare_electron_affinity_eV": 0.85}, "fit": "2 cells of NaN₃(01-12) on 3 of HfO₂(001), with [2-1-10] along [100], in 38.1 Å² and 119 atoms; the film is strained by +0.4% and −2.5% in the plane and +2.6% along its normal", "values": {"valence_offset_eV": 0.89, "conduction_offset_eV": -0.18, "work_of_separation_J_per_m2": 0.76, "shortest_distance_across_A": 2.26, "interface_dipole_eV": -2.08, "alignment": "straddling (type I), with the lower conduction edge in NaN₃ and the higher valence edge in NaN₃"}, "standard_errors": {}, "definitions": {"valence_offset_eV": "The film's valence edge less the substrate's.", "conduction_offset_eV": "The film's conduction edge less the substrate's.", "work_of_separation_J_per_m2": "The energy to part the interface into two relaxed slabs, with the film still strained.", "shortest_distance_across_A": "The shortest distance between an atom of the substrate and one of the film.", "interface_dipole_eV": "How far joining raises the film's levels against the substrate's, from where a common vacuum level puts them."}, "search": ["the learned potential PET-MAD, with D3's dispersion, relaxed 32 placings, and has a work of separation of 0.73 J/m² for this one", "HfO₂ ends, before relaxing and in one cell of its face, in O, Hf at 1.0 Å, O at 2.1 Å, O at 2.6 Å", "NaN₃ ends, before relaxing and in one cell of its face, in N, NaN at 0.4 Å, N at 0.9 Å, N at 2.9 Å"], "other_endings": [], "bonding": "shortest distance across 2.26 Å (Na–O, the film's atom first); contacts within 1.17 times their covalent radii and 0.7 Å of both atoms' shortest: Na–O 7.9 per nm² at 2.26–2.57 Å, N–Hf 5.2 per nm² at 2.33–2.47 Å", "structure": {"cell_A": [[3.564, 0.0, 0.0], [0.0, 10.693, 0.0], [0.0, 0.0, 51.2]], "symbols": "O Hf O O Hf O O Hf O O Hf O O Hf O O Hf O O Hf O O Hf O O Hf O O Hf O O Hf O O Hf O O Hf O O Hf O O Hf O O Hf O O Hf O O Hf O O Hf O O Hf O O Hf O N Na N N N Na N N N Na N N N Na N N N Na N N N Na N N N Na N N N Na N N N Na N N N Na N N N Na N N N Na N N N Na N N N Na N N", "substrate_atoms": 63, "positions_from_the_learned_potential_A": [[1.76, 0.01, 6.74], [1.76, 1.79, 7.68], [3.54, 1.79, 8.62], [1.76, 0.01, 9.35], [3.54, 0.0, 10.32], [3.56, 1.78, 11.32], [1.78, 0.0, 11.92], [1.78, 1.78, 12.93], [0.0, 1.78, 13.97], [1.78, 0.0, 14.47], [0.0, 0.0, 15.51], [0.0, 1.78, 16.54], [1.78, 0.0, 17.04], [1.78, 1.78, 18.08], [0.0, 1.81, 19.1], [1.78, 0.02, 19.69], [3.56, 0.0, 20.7], [3.55, 1.79, 21.68], [1.84, 0.0, 22.35], [2.0, 1.76, 23.34], [0.19, 1.53, 24.29], [1.76, 3.57, 6.74], [1.76, 5.35, 7.68], [3.54, 5.36, 8.62], [1.76, 3.57, 9.35], [3.54, 3.56, 10.32], [3.56, 5.35, 11.32], [1.78, 3.56, 11.92], [1.78, 5.35, 12.93], [0.0, 5.35, 13.97], [1.78, 3.56, 14.47], [0.0, 3.56, 15.51], [0.0, 5.35, 16.54], [1.78, 3.56, 17.04], [1.78, 5.35, 18.08], [3.56, 5.36, 19.1], [1.78, 3.58, 19.7], [3.56, 3.56, 20.7], [0.07, 5.35, 21.66], [1.84, 3.55, 22.42], [1.76, 5.38, 23.29], [3.56, 5.17, 24.25], [1.76, 7.14, 6.74], [1.76, 8.92, 7.68], [3.54, 8.92, 8.62], [1.76, 7.14, 9.35], [3.54, 7.13, 10.32], [3.56, 8.91, 11.32], [1.78, 7.13, 11.92], [1.78, 8.91, 12.93], [0.0, 8.91, 13.97], [1.78, 7.13, 14.47], [0.0, 7.13, 15.51], [0.0, 8.91, 16.54], [1.78, 7.13, 17.04], [1.78, 8.91, 18.08], [3.56, 8.93, 19.1], [1.79, 7.14, 19.65], [0.01, 7.13, 20.66], [0.07, 8.9, 21.68], [1.83, 7.13, 22.27], [1.73, 8.89, 23.3], [3.52, 9.24, 24.25], [1.97, 1.72, 44.46], [0.18, 0.17, 43.98], [1.96, 2.79, 44.02], [1.96, 3.89, 43.57], [0.18, 0.8, 41.63], [1.96, 9.83, 41.14], [0.18, 1.81, 41.05], [0.17, 2.82, 40.45], [1.96, 0.03, 38.93], [0.17, 3.54, 38.12], [1.95, 0.88, 38.13], [1.94, 1.73, 37.33], [0.18, 4.25, 36.0], [1.95, 2.42, 35.2], [0.17, 10.45, 35.2], [0.16, 0.6, 34.4], [1.96, 3.13, 33.07], [0.17, 1.3, 32.27], [1.95, 3.98, 32.28], [1.94, 10.17, 31.48], [0.16, 2.01, 29.97], [1.94, 0.3, 29.27], [0.16, 3.02, 29.37], [0.17, 4.02, 28.77], [1.9, 1.12, 27.04], [0.12, 4.65, 26.44], [1.91, 2.16, 26.5], [1.91, 3.16, 25.9], [1.97, 7.06, 44.46], [0.18, 5.51, 43.98], [1.96, 8.14, 44.02], [1.96, 9.23, 43.57], [0.18, 6.15, 41.63], [1.96, 4.48, 41.14], [0.18, 7.15, 41.05], [0.17, 8.17, 40.45], [1.96, 5.37, 38.93], [0.17, 8.89, 38.12], [1.95, 6.22, 38.13], [1.94, 7.07, 37.33], [0.18, 9.6, 36.0], [1.95, 7.77, 35.2], [0.17, 5.1, 35.2], [0.16, 5.95, 34.4], [1.96, 8.48, 33.07], [0.17, 6.65, 32.27], [1.95, 9.33, 32.28], [1.94, 4.83, 31.48], [0.17, 7.42, 29.9], [1.95, 5.73, 29.33], [0.16, 8.39, 29.22], [0.16, 9.35, 28.55], [2.0, 6.49, 27.11], [0.11, 10.46, 26.14], [1.88, 6.9, 26.03], [1.76, 7.22, 24.91]], "relaxed_positions_A": [[1.76, 0.01, 6.74], [1.76, 1.79, 7.68], [3.54, 1.79, 8.62], [1.76, 0.01, 9.35], [3.54, 0.0, 10.32], [3.56, 1.78, 11.32], [1.78, 0.0, 11.92], [1.78, 1.78, 12.93], [0.0, 1.78, 13.97], [1.78, 0.0, 14.47], [0.0, 0.0, 15.51], [0.0, 1.78, 16.54], [1.78, 0.0, 17.04], [1.78, 1.78, 18.08], [0.0, 1.8, 19.1], [1.79, 0.01, 19.68], [3.56, 0.0, 20.7], [3.56, 1.79, 21.67], [1.83, 0.01, 22.33], [1.99, 1.76, 23.32], [0.18, 1.51, 24.27], [1.76, 3.57, 6.74], [1.76, 5.35, 7.68], [3.54, 5.36, 8.62], [1.76, 3.57, 9.35], [3.54, 3.56, 10.32], [3.56, 5.35, 11.32], [1.78, 3.56, 11.92], [1.78, 5.35, 12.93], [0.0, 5.35, 13.97], [1.78, 3.56, 14.47], [0.0, 3.56, 15.51], [0.0, 5.35, 16.54], [1.78, 3.56, 17.04], [1.78, 5.35, 18.08], [3.56, 5.35, 19.1], [1.78, 3.58, 19.7], [3.56, 3.57, 20.7], [0.06, 5.36, 21.67], [1.83, 3.55, 22.41], [1.78, 5.38, 23.29], [3.57, 5.17, 24.25], [1.76, 7.14, 6.74], [1.76, 8.92, 7.68], [3.54, 8.92, 8.62], [1.76, 7.14, 9.35], [3.54, 7.13, 10.32], [3.56, 8.91, 11.32], [1.78, 7.13, 11.92], [1.78, 8.91, 12.93], [0.0, 8.91, 13.97], [1.78, 7.13, 14.47], [0.0, 7.13, 15.51], [0.0, 8.91, 16.54], [1.78, 7.13, 17.04], [1.78, 8.91, 18.08], [3.56, 8.92, 19.1], [1.79, 7.13, 19.64], [0.0, 7.13, 20.66], [0.07, 8.9, 21.67], [1.83, 7.14, 22.27], [1.72, 8.89, 23.29], [3.52, 9.25, 24.24], [1.96, 1.71, 44.45], [0.18, 0.16, 43.97], [1.96, 2.79, 44.01], [1.95, 3.88, 43.56], [0.18, 0.8, 41.62], [1.95, 9.82, 41.13], [0.17, 1.81, 41.04], [0.16, 2.82, 40.45], [1.96, 0.02, 38.92], [0.17, 3.54, 38.12], [1.95, 0.87, 38.12], [1.94, 1.72, 37.32], [0.18, 4.25, 35.99], [1.95, 2.42, 35.19], [0.17, 10.44, 35.19], [0.16, 0.6, 34.39], [1.96, 3.13, 33.06], [0.17, 1.3, 32.26], [1.95, 3.98, 32.27], [1.94, 10.17, 31.47], [0.16, 2.01, 29.97], [1.94, 0.31, 29.27], [0.16, 3.02, 29.36], [0.17, 4.02, 28.76], [1.9, 1.13, 27.03], [0.13, 4.65, 26.45], [1.91, 2.17, 26.47], [1.92, 3.17, 25.87], [1.96, 7.06, 44.45], [0.18, 5.51, 43.97], [1.96, 8.14, 44.01], [1.95, 9.23, 43.56], [0.18, 6.14, 41.62], [1.95, 4.48, 41.13], [0.17, 7.15, 41.04], [0.16, 8.17, 40.45], [1.96, 5.37, 38.92], [0.17, 8.89, 38.12], [1.95, 6.22, 38.12], [1.94, 7.07, 37.32], [0.18, 9.59, 35.99], [1.95, 7.77, 35.19], [0.17, 5.1, 35.19], [0.16, 5.95, 34.39], [1.96, 8.47, 33.06], [0.17, 6.64, 32.26], [1.95, 9.32, 32.27], [1.94, 4.82, 31.47], [0.17, 7.43, 29.89], [1.95, 5.73, 29.33], [0.16, 8.39, 29.21], [0.16, 9.35, 28.53], [2.01, 6.45, 27.1], [0.12, 10.44, 26.15], [1.88, 6.88, 26.03], [1.74, 7.23, 24.92]], "largest_force_eV_per_A": 0.058}, "notes_on_the_results": {"warnings": ["In the slab of NaN₃, the elements' potentials have shifted from the bulk's by amounts that differ by 0.32 eV, and their mean places its edges.", "In the joined cell, through much of the slab of NaN₃, some distances between neighbours have changed by about 0.3 Å beyond any strain, so it may no longer have the structure that is named."]}, "run_times": ["structure search with the learned potential PET-MAD and D3 (119 atoms): 259 s on 16 vCPUs (Intel Xeon).", "r²SCAN+rVV10 potentials and edges of a bulk crystal in our DFT code, 2 runs (4 to 6 atoms): 3 to 4 s each on 16 vCPUs (AMD EPYC).", "HSE06 band edges of a bulk crystal in our DFT code, 2 runs (4 to 6 atoms): 7 s each on 16 vCPUs (AMD EPYC).", "r²SCAN+rVV10 relaxation of a slab in our DFT code, 3 runs (56 to 119 atoms): 63 to 131 s each on 16 vCPUs (AMD EPYC, Intel Xeon).", "r²SCAN+rVV10 single point of a slab in our DFT code, 3 runs (56 to 119 atoms): 30 to 93 s each on 16 vCPUs (Intel Xeon)."]}